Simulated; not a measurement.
{"series": "Adsorption of SiH4 on rutile TiO₂(110), beyond DFT", "what_changes": "how the surface is ended", "about": "These values are gathered from the members' own records, and the series may have further members that aren't given here. A pair of members is compared in the methods that have both. The methods disagree on it if two put it in opposite orders, each by more than any stated margin, and it's otherwise too close to tell if one is within that margin. Signs are counted likewise. A percentage is null where the mean size is within the margin. Agreement between methods doesn't show that they're right.", "quantities": [{"quantity": "adsorption energy, in eV", "methods_and_checks": ["Plane-wave PAW DFT, with one adsorbate in a periodic slab's cell. A learned potential proposed the poses, r²SCAN+rVV10 relaxed the best, and the other functionals took its lowest structure, which they relaxed again on metals and left as it was elsewhere, so another form may be lower in them. Each value is for the lowest structure found in which the adsorbate stays whole, counted from the clean slab and the free adsorbate, and is negative for binding. A member that reacted in every start, or in effect in its lowest structure, is missing. Reactions weren't searched for and no barrier was calculated, so a member with no remark on a lower product may be only metastable too. Members can also differ in their cell, as each one's coverage shows, and unlike surfaces in their slab's thickness and in how fully they're ended. The methods beyond DFT are single points on r²SCAN+rVV10's structures. The RPA takes the whole slab and PBEsol's orbitals, and rSE adds renormalised single excitations. A CCSD(T)-corrected value is RPA+rSE's on the slab, or failing that r²SCAN+rVV10's, plus CCSD(T)'s difference from it on a capped cluster."], "members": [{"member": "bare rutile TiO₂(110)", "note": "0.9 per nm²; H partly bonded to the surface's Ti at 2.39 Å; the search also met a lower product of a reaction, at -1.47 eV in r²SCAN+rVV10; that product may have a partly filled band, so its energy may depend more than usual on the coverage; in r²SCAN+rVV10 its class is unchecked against measurements; its own record has a doubt; in RPA+rSE its class is unchecked against measurements", "RPA+rSE": -0.55, "RPA": -0.36, "r²SCAN+rVV10": -0.48, "rev-vdW-DF2": -0.4, "RPBE-D3": -0.44, "HSE06-D3": -0.57, "ωB97M-V": -0.51}, {"member": "chlorinated rutile TiO₂(110), with 2.6 terminal Cl and 2.6 bridging Cl per nm²", "note": "0.9 per nm²; H bonded to the surface's Ti at 2.19 Å; the search also met a lower product of a reaction, at -1.62 eV in r²SCAN+rVV10; in r²SCAN+rVV10 its class is unchecked against measurements; in RPA+rSE its class is unchecked against measurements", "RPA+rSE": -0.62, "RPA": -0.43, "r²SCAN+rVV10": -0.56, "rev-vdW-DF2": -0.48, "RPBE-D3": -0.52, "HSE06-D3": -0.68, "ωB97M-V": -0.63}, {"member": "fluorinated rutile TiO₂(110), with 5.2 terminal F and 5.2 bridging F per nm²", "note": "0.9 per nm²; no bond to the surface; counted from a metastable form of the clean slab; the search also met a lower product of a reaction, at -2.32 eV in r²SCAN+rVV10; that product may have a partly filled band, so its energy may depend more than usual on the coverage; in r²SCAN+rVV10 its class is unchecked against measurements; its own record has a doubt; in RPA+rSE its class is unchecked against measurements", "RPA+rSE": -0.19, "RPA": -0.14, "r²SCAN+rVV10": -0.18, "rev-vdW-DF2": -0.15, "RPBE-D3": -0.19, "HSE06-D3": -0.26, "ωB97M-V": -0.2}], "agreement": {"margin": 0.05, "all methods": {"on_each_member's_sign": {"agree": 3, "disagree": 0}, "on_each_pair's_order": {"agree": 3, "disagree": 0}}, "RPA against RPA+rSE": {"on_each_member's_sign": {"agree": 3, "disagree": 0}, "on_each_pair's_order": {"agree": 3, "disagree": 0}, "mean_difference": 0.143, "mean_absolute_difference_as_percent_of_the_mean_size": 31.6, "mean_absolute_difference_in_changes_between_members_as_percent_of_their_mean_size": 32.6}, "r²SCAN+rVV10 against RPA+rSE": {"on_each_member's_sign": {"agree": 3, "disagree": 0}, "on_each_pair's_order": {"agree": 3, "disagree": 0}, "mean_difference": 0.0467, "mean_absolute_difference_as_percent_of_the_mean_size": 10.3, "mean_absolute_difference_in_changes_between_members_as_percent_of_their_mean_size": 14.0}, "rev-vdW-DF2 against RPA+rSE": {"on_each_member's_sign": {"agree": 3, "disagree": 0}, "on_each_pair's_order": {"agree": 3, "disagree": 0}, "mean_difference": 0.11, "mean_absolute_difference_as_percent_of_the_mean_size": 24.3, "mean_absolute_difference_in_changes_between_members_as_percent_of_their_mean_size": 25.6}, "RPBE-D3 against RPA+rSE": {"on_each_member's_sign": {"agree": 3, "disagree": 0}, "on_each_pair's_order": {"agree": 3, "disagree": 0}, "mean_difference": 0.07, "mean_absolute_difference_as_percent_of_the_mean_size": 15.4, "mean_absolute_difference_in_changes_between_members_as_percent_of_their_mean_size": 25.6}, "HSE06-D3 against RPA+rSE": {"on_each_member's_sign": {"agree": 3, "disagree": 0}, "on_each_pair's_order": {"agree": 3, "disagree": 0}, "mean_difference": -0.05, "mean_absolute_difference_as_percent_of_the_mean_size": 11.0, "mean_absolute_difference_in_changes_between_members_as_percent_of_their_mean_size": 11.6}, "ωB97M-V against RPA+rSE": {"on_each_member's_sign": {"agree": 3, "disagree": 0}, "on_each_pair's_order": {"agree": 3, "disagree": 0}, "mean_difference": 0.00667, "mean_absolute_difference_as_percent_of_the_mean_size": 4.4, "mean_absolute_difference_in_changes_between_members_as_percent_of_their_mean_size": 11.6}}}]}